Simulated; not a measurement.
{"formula": "Sc2RuCu2", "space_group": "I4/mmm", "property": "orbital make-up of the electronic states", "method": {"name": "r²SCAN, with Löwdin's projections of the states", "program": "our DFT code", "known_error": "In our tests on 61 crystals, our DFT code and VASP agreed within 0.05 eV on a centre and 1 point on a share nine times in ten, but another choice of orbitals often changes a share by 10 to 60% of itself, and typically moves a centre by 0.1 eV, or by 0.3 for an early metal's d and 0.7 for a metal's p."}, "notes": ["Our DFT code projects the states on free atoms' orbitals, made orthogonal by Löwdin's method, and our own script averages over energy, so counts and shares are approximate.", "A shell's centre is the mean energy of the middle 80% of its filled states, over all its element's atoms, and its marks are the means around their 10% and 90% points. Its count includes its share of the bonds, so a formally empty shell has one too.", "Energies are from the Fermi level, and states are counted down to −12 eV, or −17 for Sc 3d. A shell may have gaps between its marks, so its centre is a mean and needn't be a level. Weight in a distant band can pull a mark far out, and the centre too.", "Densities of states are of both spins, and are converged to about 5%, except beside narrow peaks and in dips. Those at the Fermi level are averaged over about 0.1 eV, so beside a steep edge they take in its tail.", "The rest of the states lies in shells that aren't named, such as most elements' outer s, or in no orbital, as between the atoms. Most metals' empty p shells aren't projected on, so their neighbours' counts and shares take in part of that weight.", "The d shell of Sc is wide enough to take in part of the neighbours' states, so its weight in the filled states and at the Fermi level can be too high."], "structure": {"cell": {"a": 3.228, "c": 14.888}, "sites": [["Sc", "4e", 0, 0, 0.3968], ["Ru", "2a", 0, 0, 0], ["Cu", "4e", 0, 0, 0.2111]], "relaxed_in": "r²SCAN", "starting_structure": "a guess, made by putting other elements into another crystal's structure, and relaxing or resizing it with learned potentials"}, "values": {"filled_shells": {"Sc 3d": {"electrons_per_atom": 1.9, "centre_eV": -2.04, "lower_mark_eV": -3.9, "upper_mark_eV": -0.4}, "Ru 4d": {"electrons_per_atom": 7.6, "centre_eV": -2.02, "lower_mark_eV": -3.3, "upper_mark_eV": -1.0}, "Cu 3d": {"electrons_per_atom": 9.7, "centre_eV": -3.1, "lower_mark_eV": -4.0, "upper_mark_eV": -2.2}}, "states_at_the_fermi_level_per_eV_per_atom": 0.41, "mean_states_per_eV_per_atom_in_ranges_from_the_fermi_level": {"−1.5 to 0 eV": 0.67, "−0.3 to 0 eV": 0.46, "0 to 0.3 eV": 0.42, "0 to 1.5 eV": 0.35}, "shares_at_the_fermi_level_percent": {"Sc 3d": 48, "Ru 4d": 11, "Cu 3d": 5, "the rest": 36}, "states_at_the_fermi_level_per_eV_per_atom_of_its_element": {"Sc 3d": 0.5, "Ru 4d": 0.22, "Cu 3d": 0.051}}, "ground_state": {"method": "r²SCAN", "program": "our DFT code", "energy_above_hull_meV_per_atom": 0, "magnetic_order": "none"}, "notes_on_the_results": {"notes": ["Within 1.5 eV of the Fermi level the density of states, per eV and atom and averaged over about 0.1 eV, is highest (1.24) at the lower end of that range. Within 1.5 eV of the Fermi level it is lowest (0.15) at +0.90 eV."]}, "run_times": {"this_property": ["Our DFT code, r²SCAN single point with density of states (5 atoms, 11×11×11 k-mesh, 21×21×21 k-mesh for the density of states): 12 s on 16 vCPUs (AMD EPYC)."]}}